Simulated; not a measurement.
{"reaction": "SiHCl(CH3)2 + SiH4 → SiH2ClCH3 + SiH3CH3", "what": "Exchange of ligands in the gas: CH3 on Si changes places with H on the Si of SiH4.", "about": "One reaction of two uncharged molecules in the gas. The first is a precursor for atomic layer or chemical vapour deposition, a fragment of one or the product of its earlier exchanges, and the other a co-reactant, etchant, by-product or radical that it may meet. Such reactions run where doses overlap, and are only analogues of those on a surface. The reaction was listed by rule, so the same pair may react faster in another way, and its molecules may never have been made. Each is taken as a monomer, though some, such as BH3 and many of Al's, dimerise. Formulas show which atoms are joined, and no multiple bonds.", "method": {"program": "PySCF 2.15.1, in Gaussian basis sets with density fitting. Elements beyond Kr have scalar-relativistic core potentials, and lighter ones no relativity.", "search": "The learned potential OrbMol-v2 searched each molecule's shapes, conformers and spins. It sought the path from random guesses with the bonds half made, and by drawing the free molecules together, and followed each saddle down on both sides. Isomers of one complex are taken to interconvert freely.", "structures": "The lowest few forms of each molecule and the lowest path's saddles were relaxed in ωB97X-D3(BJ), in def2-TZVP with def2-SVP on C and H. So were that path's intermediates, and the reactants' complex and the deepest one where the potential binds them by over 34 kJ/mol, in one whole spin. That functional also gave the harmonic vibrations (by finite differences), the dipoles, the Mayer bond orders and the Hirshfeld charges, whose free atoms are spherical, spin-restricted Hartree–Fock ones.", "energies": "Single points on those structures in def2-TZVPD, with no counterpoise correction. ωB97M-V is the main method, and each molecule has the spin that is lowest in it. Open shells are unrestricted, and so is a singlet saddle, pair's complex or molecule with a partly filled d shell, where ωB97X-D3(BJ) finds that lower. Those states were tested for stability only in that functional, from which the others start. The d⁰ molecules of Cr, Ru and Os were tested too, unless a doubt says otherwise, but are taken as open shells only where all four functionals prefer that by 8 kJ/mol or more, since exact exchange favours it. Other singlet molecules are restricted and untested. r²SCAN has no exact exchange, and usually puts barriers too low. Spin–orbit coupling is left out, but for the levels of free O, OH and halogen atoms, which are from separate first-order PBE0 runs in our DFT code.", "CCSD(T)": "On restricted Hartree–Fock orbitals with a frozen core, in def2-TZVPP, plus MP2's change on going to def2-QZVPP. It isn't extrapolated to a complete basis. Transition metals' outer s and p shells, and the d shells of Ga to Br and In to I, are correlated in these valence bases with no counterpoise correction, which overbinds their saddles and complexes (by up to 26 kJ/mol, or 39%, in a few tests in MP2).", "thermal_terms": "Ideal gases at 1 bar, of rigid rotors with unscaled harmonic vibrations, each in one conformer. The entropy of modes under about 100 cm⁻¹ is damped by Grimme's formula. All the methods share these terms.", "rates": "Transition-state theory from the free reactants over each saddle, with Eckart's tunnelling. That is in series with their meeting, as hard spheres 5 Å across, and with the products' parting, by detailed balance with such a meeting (or for a single product, with its falling apart at kT/h). They're forward rates, in the limit of high pressure, with any complex in a steady state. An error of 10 kJ/mol changes one eightfold at 300 °C. The shared entropies' error can be tenfold too, and isn't in the spread."}, "known_errors": ["Against measurements on small molecules, ωB97M-V missed three of our five marks. Its reaction enthalpies are off by 7 kJ/mol on average (8%) in 27 cases with no transition metal, which passed, and by 20 (24%) in 14 with one, which missed. Its 16 rates of abstraction are off threefold on average, which passed. Its 12 other rates are off twentyfold, and their changes between like cases by 106%, which missed. The worst are its only two of transition metals: Ti(NMe2)4 with NH3 is ten million times too slow, for no known reason, and Fe(CO)4 with H2, which changes spin, 20,000 times too fast. Its 20 activation energies are off by 7 kJ/mol (42%), which missed. In that order CCSD(T), which lacks that Ti case, is off by 6%, 16%, elevenfold, eightfold and 21%. Four more cases have no calculated rate. Nearly all the rates are of silanes and germanes, and none is of Mo, W, Ru, Rh or Ir, nor of an exchange between centres, a silylation, an addition to an oxo or a transfer of O.", "In 47 random cases with a rate, most of them small, a separate search from other random starts gave one over ten times higher in 1 (2%), by 300,000 times, and over ten times lower in 2.", "DFT refines only the potential's lowest saddle for a stage, unless that fails. "], "molecules": {"SiHCl(CH3)2": {"spin": "singlet", "reacting_bonds": ["Si–C 1.86 Å, order 1.13"], "charges_e": ["Si +0.37"], "dipole_D": 2.2, "symmetry_number": 1}, "SiH4": {"spin": "singlet", "reacting_bonds": ["Si–H 1.48 Å, order 0.96"], "charges_e": ["Si +0.29"], "dipole_D": 0.0, "symmetry_number": 12}, "SiH2ClCH3": {"spin": "singlet", "reacting_bonds": ["Si–H 1.48 Å, order 0.95"], "charges_e": ["Si +0.35"], "dipole_D": 1.95, "symmetry_number": 1}, "SiH3CH3": {"spin": "singlet", "reacting_bonds": ["Si–C 1.87 Å, order 1.10"], "charges_e": ["Si +0.31"], "dipole_D": 0.83, "symmetry_number": 3}}, "reaction_enthalpy_at_298_K_kJ_mol": {"ωB97M-V": 12.3, "PW6B95-D3(BJ)": 10.9, "PBE0-D3(BJ)": 11.5, "r²SCAN-D4": 12.1, "CCSD(T)": 11.7, "range": "1.4 kJ/mol, 12% of their mean size", "signs": "agree"}, "of_which_zero_point_kJ_mol": 2.9, "reaction_entropy_at_298_K_J_mol_K": 13.7, "ωB97M-V_reaction_free_energy_at_1_bar_kJ_mol": {"100 °C": 7.1, "200 °C": 5.8, "300 °C": 4.5, "400 °C": 3.2}, "paths": [{"whole_spin": "singlet", "tries": 128, "path": "The lowest found. A lower one may exist.", "stages": [{"saddle_between": "the reactants' complex and the products' complex, by descents on the potential, whose saddle is like this one", "imaginary_mode_cm-1": "340i", "enthalpy_over_the_free_reactants_at_298_K_kJ_mol": {"ωB97M-V": 271.7, "PW6B95-D3(BJ)": 259.1, "PBE0-D3(BJ)": 254.1, "r²SCAN-D4": 261.2, "CCSD(T)": 281.9, "range": "27.8 kJ/mol, 10% of their mean size", "signs": "agree"}, "of_which_zero_point_kJ_mol": 10.5, "entropy_at_298_K_J_mol_K": -157.6, "parting": ["Si–C 2.11 Å, order 0.59", "Si–H 1.76 Å, order 0.38"], "forming": ["Si–H 1.63 Å, order 0.52", "Si–C 2.06 Å, order 0.64"], "other_bonds_between_the_two": ["Si–Si 2.60 Å, order 0.34"], "charge_on_the_first_reactants_atoms_e": 0.04, "structure_Å": "C 0.00 0.00 0.00; H 0.60 -0.74 0.55; H -0.19 -0.38 -1.02; H 0.58 0.93 -0.11; Si -1.65 0.36 0.80; H -2.87 -0.43 0.59; C -1.50 1.86 2.27; H -0.92 1.95 3.21; H -2.27 2.63 2.23; H -0.71 2.13 1.55; Cl -2.29 1.93 -0.57; Si -2.18 0.24 3.34; H -2.87 1.22 4.26; H -3.32 -0.62 2.92; H -1.32 -0.61 2.06; H -1.13 -0.34 4.21"}]}], "rates": {"°C": [100, 200, 300, 400], "log10_rate_constant_cm3_per_molecule_and_s": {"ωB97M-V": [-52.7, -44.5, -39.2, -35.4], "PW6B95-D3(BJ)": [-50.9, -43.1, -38.0, -34.4], "PBE0-D3(BJ)": [-50.2, -42.6, -37.6, -34.0], "r²SCAN-D4": [-51.2, -43.4, -38.2, -34.6], "CCSD(T)": [-54.1, -45.6, -40.1, -36.2], "range": [3.9, 3.0, 2.5, 2.2]}, "ωB97M-V_log10_chance_per_collision": [-43.3, -35.2, -29.9, -26.2], "ωB97M-V_limited_at_300_°C_by": "a saddle", "ωB97M-V_tunnelling_factor_at_the_highest_saddle": [1.1, 1.0, 1.0, 1.0]}, "run_times": ["search over shapes, conformers and spins, with the learned potential OrbMol-v2, 4 runs (5 to 11 atoms): 13 to 18 s each on 4 vCPUs (AMD EPYC, Intel Xeon).", "ωB97X-D3(BJ) relaxations and vibrations, and single points in four functionals, in PySCF, 4 runs (5 to 11 atoms): 24 to 248 s each on 4 vCPUs (AMD EPYC).", "search for a reaction's path, with the learned potential OrbMol-v2, 2 runs (16 atoms): 298 to 535 s each on 16 vCPUs (AMD EPYC, Intel Xeon).", "ωB97X-D3(BJ) saddle search and vibrations, and single points in four functionals, in PySCF (16 atoms): 361 s on 8 vCPUs (AMD EPYC).", "CCSD(T) in a triple-zeta basis, and MP2 in that and a quadruple-zeta one, in PySCF (16 atoms): 1,255 s on 16 vCPUs (AMD EPYC).", "CCSD(T) in a triple-zeta basis, and MP2 in that and a quadruple-zeta one, in PySCF (11 atoms): 328 s on 8 vCPUs (AMD EPYC).", "CCSD(T) in a triple-zeta basis, and MP2 in that and a quadruple-zeta one, in PySCF, 3 runs (5 to 8 atoms): 38 to 145 s each on 4 vCPUs (AMD EPYC)."]}